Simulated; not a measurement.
{"property": "ideal tensile strength", "host": "Ru", "host_structure": "fcc", "load": "tension along [2 1 1]", "series": ["Ideal strengths of fcc Ru", "The ideal strength of fcc crystals in tension along [2 1 1]"], "definition": "The crystal is stretched along [2 1 1], which is z, with its atoms and the other five stresses relaxed. The x axis is along [0 1 -1]. The ideal strength is the first peak of the true stress against the engineering strain, along a path that keeps the cell's periodicity and the symmetry that the load leaves. It is an upper bound for a crystal with no defects, and real ones usually fail far below it.", "method": "r²SCAN, PBEsol and RPBE each relaxed the crystal and followed its own path, in VASP 6.6.1 (a patched build), in a cell of 1 atom with 19,683 k-points and Methfessel–Paxton smearing of 0.16 eV. All values are from plane waves to 600 eV and the PAW dataset Ru_sv_GW. Stresses were corrected for the basis's Pulay stress. An optimiser of ours relaxed whatever the load's symmetry leaves free, until what was left should change the stress by about 1% or 0.02 GPa, though a point, even the peak, can be some 6% high where the crystal is about to give way. The highest point was then nudged, within that symmetry, and relaxed again more tightly. A fall of under 2% or 0.12 GPa isn't counted as a peak. The peak is the highest calculated point, so its strain can be off by half a step, and its stress can be about 2% low. The runs had no spin, and at the highest stress a start from parallel moments found no lower state. r²SCAN's path was tested near its highest stress, and further back if it was unstable there. The test took the phonons by finite displacements (Phonopy), at the 32 wavevectors of a supercell of 32 atoms with 168 k-points, and long waves in every direction from the elastic constants under that stress. It misses instabilities at other wavevectors, and any that has healed by that strain. Wavevectors are in the conventional cell's reciprocal vectors. There is no spin–orbit coupling, zero-point motion or temperature.", "known_errors": "On the cases calculated so far, the main method missed its check against published measurements, most of them taken from abstracts or at second hand: the limit in tension should be at least the strength of the best whiskers, nanowires and sheets, and was 2.4 times that at the median of 31 axes. But it was over 10% below in 5, mostly fcc metals along [1 1 0], whose measurements are themselves doubtful. Over all, the order was right in 84% of the pairs whose measurements differ by over 30%. In a sample of cases, a finer k-mesh with less smearing moved most peaks by under 1%, but several metals' by up to 7%. Where a curve pauses, the mesh can also decide whether that pause counts as the first peak, and so change the value severalfold. Single points in a second code, our DFT code, on the same structures gave most peak stresses within 2%, and all over 1 GPa within 6%. A metal's first slope is less certain than its peak. ", "peak_stress_GPa": {"r2SCAN": 47.6, "PBEsol": 49.1, "RPBE": 42.0}, "agreement": "The methods span 7.1 GPa, or 15% of their mean size.", "strain_at_the_peak_percent": {"r2SCAN": 19.0, "PBEsol": 20.0, "RPBE": 20.0}, "how_the_path_ends": {"r2SCAN, PBEsol and RPBE": "The stress passes through a smooth peak."}, "earlier_instability": "In r²SCAN the path becomes unstable at about 5.0% strain and 22.0 GPa, which is 46% of its highest stress, by a soft phonon at q = (0, 1, 0). Beyond that the crystal would leave this path. It may fail there, or turn into a less symmetric form that carries more, which wasn't followed.", "peak_stress_over_modulus_under_this_load_r2SCAN": 0.094, "unstrained_crystal": {"space_group": "Fm-3m (225)", "conventional_cell_to_which_the_indices_refer": {"r2SCAN": {"a_ang": 3.785}, "PBEsol": {"a_ang": 3.769}, "RPBE": {"a_ang": 3.829}}, "modulus_under_this_load_from_the_elastic_constants_r2SCAN_GPa": 508, "the_same_from_a_parabola_through_the_path's_first_three_points_r2SCAN_GPa": 509, "structure_r2SCAN": {"cell_ang": [[0.0, 2.185, 1.545], [-1.338, 0.0, 2.318], [1.338, 0.0, 2.318]], "atoms_ang": ["Ru 0.000 0.000 0.000"]}}, "path_r2SCAN": {"columns": ["strain_percent", "stress_GPa", "energy_meV_per_atom", "volume_change_percent", "strain_along_x_percent", "strain_along_y_percent", "the_Ru–Ru_bond_that_stretches_most_ang"], "rows": ["0.0 | 0.0 | 0.0 | 0.0 | 0.0 | 0.0 | 2.676", "1.0 | 4.93 | 2.0 | 0.5 | -0.3 | -0.2 | 2.694", "2.5 | 11.7 | 12.5 | 1.3 | -0.8 | -0.4 | 2.722", "5.0 | 21.8 | 47.4 | 2.7 | -1.4 | -0.8 | 2.768", "7.5 | 30.4 | 101.3 | 4.1 | -1.9 | -1.2 | 2.816", "10.0 | 37.2 | 170.4 | 5.6 | -2.4 | -1.7 | 2.865", "12.5 | 42.2 | 250.8 | 7.1 | -2.8 | -2.1 | 2.914", "15.0 | 45.6 | 338.9 | 8.4 | -3.2 | -2.7 | 2.964", "17.5 | 47.4 | 431.2 | 9.7 | -3.5 | -3.3 | 3.014", "19.0 | 47.6 | 485.8 | 10.3 | -3.7 | -3.7 | 3.043", "20.0 | 47.6 | 524.5 | 10.8 | -3.9 | -3.9 | 3.064", "21.2 | 46.8 | 570.2 | 11.3 | -4.1 | -4.4 | 3.09", "22.5 | 44.5 | 614.3 | 11.4 | -4.2 | -5.1 | 3.115"]}, "tests_of_stability_r2SCAN": {"columns": ["strain_percent", "lowest_phonon", "stiffness_of_the_softest_long_wave_GPa"], "rows": ["5.0 | 0.37 THz at q = (0, 1, 0) | 108.9", "7.5 | 2.65i THz at q = (0, 1, 0) | 101.4", "10.0 | 3.75i THz at q = (0, 1, 0) | 89.9", "17.5 | 5.11i THz at q = (1, 0, 0) | 22.1"]}, "path_PBEsol_strain_percent_and_stress_GPa": "0.0 0.0; 1.0 5.06; 2.5 12.1; 5.0 22.5; 7.5 31.4; 10.0 38.4; 12.5 43.7; 15.0 47.1; 17.5 49.1; 20.0 49.1; 21.2 48.5; 22.5 46.2", "path_RPBE_strain_percent_and_stress_GPa": "0.0 0.01; 1.0 4.43; 2.5 10.5; 5.0 19.5; 7.5 27.1; 10.0 33.1; 12.5 37.5; 15.0 40.4; 17.5 41.9; 20.0 42.0; 21.2 41.5; 22.5 39.7", "at_the_highest_stress_r2SCAN": {"space_group": "C2/m (12)", "stresses_xx_yy_zz_yz_xz_xy_GPa_tension_positive": [-0.01, -0.01, 47.6, 0.0, 0.0, 0.0], "bonds_in_the_cell_with_their_lengths_unstrained_and_here_ang": ["2 Ru–Ru: 2.68 to 3.04", "1 Ru–Ru: 2.68 to 2.70", "2 Ru–Ru: 2.68 to 2.69", "1 Ru–Ru: 2.68 to 2.58"], "structure": {"cell_ang": [[0.0, 2.105, 1.689], [-1.288, 0.0, 2.757], [1.288, 0.0, 2.757]], "atoms_ang": ["Ru 0.000 0.000 0.000"]}}, "run_times": ["r²SCAN relaxation of the crystal, in VASP (1 atoms): 188 s on 16 vCPUs (AMD EPYC).", "r²SCAN relaxations along the path, in VASP, 3 runs (1 atoms): 757 to 1,362 s each on 16 vCPUs (AMD EPYC, Intel Xeon).", "r²SCAN single point at the peak, and a trial of moments, in VASP (1 atoms): 4,073 s on 16 vCPUs (Intel Xeon).", "r²SCAN phonons and stiffness of the unstrained crystal, in VASP (32 atoms): 2,394 s on 32 vCPUs (AMD EPYC).", "r²SCAN phonons and stiffness of the strained crystal, in VASP, 4 runs (32 atoms): 6,208 to 8,089 s each on 32 vCPUs (AMD EPYC, Intel Xeon).", "PBEsol relaxation of the crystal, in VASP (1 atoms): 27 s on 16 vCPUs (AMD EPYC).", "PBEsol relaxations along the path, in VASP (1 atoms): 1,220 s on 16 vCPUs (AMD EPYC).", "RPBE relaxation of the crystal, in VASP (1 atoms): 34 s on 16 vCPUs (AMD EPYC).", "RPBE relaxations along the path, in VASP (1 atoms): 1,149 s on 16 vCPUs (AMD EPYC)."]}